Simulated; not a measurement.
{"material": "Pm-3m YMg(111) on R-3m B₆O(0001)", "family": "metals on semiconductors and insulators", "design": {"substrate": "B6O", "film": "YMg", "fit": 1}, "method": "One abrupt interface between two stoichiometric slabs in vacuum, at 0 K, with the film strained to the substrate. Indices are on the axes of each space group's standard setting. Each crystal was relaxed beforehand in r²SCAN+rVV10 in VASP. The learned potential PET-MAD ranked its faces and endings, and with D3 chose the arrangement, and but for magnetic metals and some other magnets set the film's thinning and inner displacements and each slab's far face, which DFT holds as they are. r²SCAN+rVV10 in our DFT code (PAW, 480 eV, dipole correction) relaxed up to 6 Å on each side of the interface, and the same atoms of each slab alone, for up to three pairs of endings. The values are those of the pair with the highest work of separation less the cost of its two cuts, which is the potential's less what the bare slabs gain in DFT. Band edges are those of the unstrained bulk crystals in HSE06, plus any spin–orbit shift from r²SCAN in VASP, lined up by the atoms' potentials in each slab's middle, and followed to the interface along any field there.", "check_against_measurements": {"summary": "The barriers were compared with published measurements on 249 pairs, whatever face was measured and with a pair's two barriers related by its measured gap, and were 0.45 eV off for electrons and 0.53 for holes (root mean square), with the largest misses on wide gaps. Their differences between two substrates under one metal beat predicting none, though for electrons only narrowly without the gaps of over 5 eV, but those between two metals on one substrate didn't: they were 0.44 eV off against 0.38, though 70% of those measured at 0.2 eV or more had the right sign. The works were compared with those of 62 pairs, mostly from liquid drops on ceramics or glass and then raised by 28% (the median by which the solid metals' calculated surface energies exceed their liquids' measured surface tensions), and were 0.76 J/m² too high on average, most of all on nitrides, SiC and diamond, and their differences were worse than predicting none (1.04 against 0.54 J/m²). The dipole is unchecked. Where two metals' barriers were calculated to differ by 0.65 eV or more, the measured difference was typically a third of that, so a ranking of metals is the calculation's, and may not hold in real contacts. The 25 electron barriers that were calculated at 0.6 eV or less, with 1.5 eV or more for holes, were 0.5 eV too low on average. About a fifth of the library was added after this comparison: most of its magnets, ordered alloys and semimetals, every crystal of over 24 atoms, and those with Pr, Nd or a noble gas. Eleven electron barriers with those metals, seven of them Cr's, were then 0.77 eV off, or 0.43 without Cr on BN, which was 2.2 eV too low. Three more were stopped unfinished.", "properties": {"electron barrier": {"bar": "missed, with an error in a change of substrate of 0.63 eV, against a bar of 0.40 and 1.31 for predicting no change", "least_change_taken_as_resolved": "0.65 eV"}, "hole barrier": {"bar": "missed, with an error in a change of substrate of 0.80 eV, against a bar of 0.40 and 1.71 for predicting no change", "least_change_taken_as_resolved": "0.8 eV"}}, "failed": {"a barrier's change between two metals on one substrate": "an error of 0.44 eV, against a bar of 0.40 and 0.38 for predicting no change", "work of separation": "an error in a change of 1.04 J/m², against a bar of 0.45 and 0.54 for predicting no change"}}, "known_limit": "Against measurements of liquid metals on crystals with a gap, this method's works of separation did worse than predicting no change. They are those of ideal, clean faces, and can be many times the measured ones, above all on diamond, SiC and nitrides.", "warnings": ["Nothing tests how far the two crystals would react in time, or whether this interface could be grown. Other faces, endings or oxygen contents can give very different values."], "caution": "Some of these results are doubtful; see the notes after them.", "substrate": {"formula": "B6O", "space_group": "R-3m", "lattice_lengths_A": [5.373, 5.373, 12.259], "face": "(0001)", "cells_in_the_ending": 1, "outer_planes_before_relaxing": "B₃, B₃O at 1.0 Å, B₃O at 1.8 Å, B₃ at 2.8 Å", "on_the_relaxed_bare_face": "each element's outermost atom lies at a depth of 0.0 Å for B and 0.8 Å for O", "hse06_gap_eV": 2.8, "r2scan_rvv10_gap_without_spin_orbit_coupling_eV": 2.11, "spin_orbit_coupling_included": false, "bare_ionisation_energy_eV": 7.45, "bare_electron_affinity_eV": 4.65}, "film": {"formula": "YMg", "space_group": "Pm-3m", "lattice_lengths_A": [3.802, 3.802, 3.802], "face": "(111)", "cells_in_the_ending": 1, "outer_planes_before_relaxing": "Y, Mg at 1.1 Å, Y at 2.2 Å", "on_the_relaxed_bare_face": "each element's outermost atom lies at a depth of 0.0 Å for Y and 1.0 Å for Mg", "note": "The lattice lengths are the unstrained crystal's, and the bare levels the strained film's.", "bare_work_function_eV": 2.78}, "fit": "1 cell of YMg(111) on 1 of B₆O(0001), with [01-1] along [11-20], in 25.0 Å² and 68 atoms; the film is strained by −0.1% and −0.1% in the plane and +0.2% along its normal", "values": {"electron_barrier_eV": -0.25, "hole_barrier_eV": 3.06, "work_of_separation_J_per_m2": 3.97, "shortest_distance_across_A": 2.28, "interface_dipole_eV": -1.61}, "standard_errors": {"electron_barrier_eV": 0.25, "hole_barrier_eV": 0.25, "interface_dipole_eV": 0.25}, "definitions": {"electron_barrier_eV": "The substrate's conduction edge less the Fermi level.", "hole_barrier_eV": "The Fermi level less the substrate's valence edge.", "work_of_separation_J_per_m2": "The energy to part the interface into two relaxed slabs, with the film still strained.", "shortest_distance_across_A": "The shortest distance between an atom of the substrate and one of the film.", "interface_dipole_eV": "How far joining raises the film's levels against the substrate's, from where a common vacuum level puts them.", "standard_errors": "Rough allowances for tied endings, a field in a slab, charge in r²SCAN's bands or a semimetal's gap on the k-mesh. They aren't statistical, and leave out the method's own error."}, "search": ["the learned potential PET-MAD, with D3's dispersion, relaxed 32 placings of 2 pairs of endings, and has a work of separation of 4.49 J/m² for this one", "B₆O ends, before relaxing and in one cell of its face, in B₃, B₃O at 1.0 Å, B₃O at 1.8 Å, B₃ at 2.8 Å", "YMg ends, before relaxing and in one cell of its face, in Y, Mg at 1.1 Å, Y at 2.2 Å"], "other_endings": ["in the same DFT with YMg ending in Mg, Y at 1.1 Å, Mg at 2.2 Å, which ranks 0.55 J/m² behind: electron barrier −0.03 eV, hole barrier 2.83 eV, dipole −1.11 eV and work of separation 3.43 J/m², with a bare work function of 3.51 eV for YMg and Mg–B nearest across (its joined cell's furthest atom, of Y, moved 0.41 Å; less sure, for charge in r²SCAN's own bands, a negative barrier and states deep in a bare slab's gap)"], "bonding": "shortest distance across 2.28 Å (Y–O, the film's atom first); contacts within 1.17 times their covalent radii and 0.7 Å of both atoms' shortest: Y–O 4.0 per nm² at 2.28 Å, Mg–B 4.0 per nm² at 2.63 Å, Y–B 24.0 per nm² at 2.83–2.96 Å", "structure": {"cell_A": [[5.373, 0.0, 0.0], [-2.686, 4.653, 0.0], [0.0, 0.0, 40.96]], "symbols": "B B B O B B B B B B O B B B B B B O B B B B B B O B B B B B B O B B B B B B O B B B B B B O B B B B B B O B B B Mg Y Mg Y Mg Y Mg Y Mg Y Mg Y", "substrate_atoms": 56, "positions_from_the_learned_potential_A": [[2.69, 2.49, 6.75], [1.87, 1.08, 6.75], [3.5, 1.08, 6.75], [0.0, 3.1, 7.49], [0.0, 4.55, 7.7], [-1.26, 2.38, 7.7], [1.26, 2.38, 7.71], [2.69, 3.2, 8.36], [1.26, 0.73, 8.36], [4.12, 0.73, 8.36], [0.0, 0.0, 8.65], [2.69, 0.53, 9.4], [3.57, 2.06, 9.39], [1.8, 2.06, 9.4], [0.0, 4.13, 10.7], [-0.89, 2.59, 10.7], [0.89, 2.59, 10.7], [0.0, 0.0, 11.53], [0.0, 1.47, 11.76], [1.41, 3.92, 11.76], [-1.41, 3.92, 11.76], [2.69, 0.08, 12.41], [3.96, 2.29, 12.41], [1.41, 2.29, 12.41], [2.69, 1.55, 12.63], [0.0, 2.07, 13.46], [0.89, 3.62, 13.46], [-0.89, 3.62, 13.46], [0.0, 1.03, 14.79], [1.8, 4.14, 14.79], [-1.8, 4.14, 14.79], [2.69, 1.55, 15.62], [2.69, 3.02, 15.85], [1.41, 0.82, 15.85], [3.96, 0.82, 15.85], [0.0, 1.63, 16.49], [1.27, 3.84, 16.49], [-1.27, 3.84, 16.49], [0.0, 3.1, 16.72], [2.69, 3.63, 17.55], [0.89, 0.51, 17.55], [4.48, 0.51, 17.55], [2.68, 2.57, 18.85], [1.8, 1.04, 18.85], [3.57, 1.04, 18.85], [-0.0, 3.1, 19.68], [-0.0, 4.57, 19.92], [-1.27, 2.37, 19.92], [1.27, 2.37, 19.92], [2.68, 3.14, 20.53], [1.3, 0.76, 20.53], [4.06, 0.75, 20.53], [5.37, 0.0, 20.61], [2.68, 0.51, 21.73], [3.58, 2.07, 21.73], [1.78, 2.07, 21.73], [2.69, 1.55, 34.21], [0.01, 3.1, 33.17], [-2.68, 4.65, 32.42], [2.69, 1.55, 31.17], [0.0, 3.1, 29.99], [2.68, 4.65, 28.99], [2.68, 1.55, 27.89], [-0.01, 3.1, 26.71], [2.68, 4.65, 25.86], [2.69, 1.54, 24.34], [0.0, 3.1, 23.26], [2.69, 4.64, 22.83]], "relaxed_positions_A": [[2.69, 2.49, 6.75], [1.87, 1.08, 6.75], [3.5, 1.08, 6.75], [0.0, 3.1, 7.49], [0.0, 4.55, 7.7], [-1.26, 2.38, 7.7], [1.26, 2.38, 7.71], [2.69, 3.2, 8.36], [1.26, 0.73, 8.36], [4.12, 0.73, 8.36], [0.0, 0.0, 8.65], [2.69, 0.53, 9.4], [3.57, 2.06, 9.39], [1.8, 2.06, 9.4], [0.0, 4.13, 10.7], [-0.89, 2.59, 10.7], [0.89, 2.59, 10.7], [0.0, 0.0, 11.53], [0.0, 1.47, 11.76], [1.41, 3.92, 11.76], [-1.41, 3.92, 11.76], [2.69, 0.08, 12.41], [3.96, 2.29, 12.41], [1.41, 2.29, 12.41], [2.69, 1.55, 12.63], [0.0, 2.07, 13.46], [0.89, 3.62, 13.46], [-0.89, 3.62, 13.46], [0.0, 1.03, 14.79], [1.8, 4.14, 14.79], [-1.8, 4.14, 14.79], [2.69, 1.55, 15.62], [2.69, 3.02, 15.85], [1.41, 0.82, 15.85], [3.96, 0.82, 15.85], [0.0, 1.63, 16.49], [1.27, 3.84, 16.49], [-1.27, 3.84, 16.49], [0.0, 3.1, 16.72], [2.69, 3.63, 17.55], [0.89, 0.51, 17.55], [4.48, 0.51, 17.55], [2.69, 2.57, 18.87], [1.8, 1.04, 18.87], [3.57, 1.04, 18.87], [0.0, 3.1, 19.71], [-0.0, 4.57, 19.95], [-1.27, 2.37, 19.95], [1.27, 2.37, 19.95], [2.69, 3.14, 20.56], [1.31, 0.75, 20.56], [4.07, 0.75, 20.56], [5.37, -0.0, 20.68], [2.69, 0.51, 21.7], [3.59, 2.07, 21.7], [1.78, 2.07, 21.71], [2.7, 1.54, 34.23], [0.02, 3.09, 33.19], [-2.67, 4.64, 32.43], [2.7, 1.54, 31.19], [0.01, 3.09, 30.01], [2.7, 4.64, 29.01], [2.7, 1.54, 27.91], [0.01, 3.1, 26.63], [2.69, 4.65, 25.91], [2.68, 1.55, 24.48], [0.0, 3.1, 23.35], [2.68, 4.65, 22.96]], "largest_force_eV_per_A": 0.018}, "notes_on_the_results": {"warnings": ["Alone, the slab of B₆O has states deep in its gap, as a face that isn't fully reconstructed does. Its bare levels, the dipole and the work may therefore be far from a real surface's, and so may the line-up where the crystals hardly bond.", "The Fermi level has reached r²SCAN's own conduction band, whose carriers hold it back, so the barriers are less sure. The edges are read just behind the relaxed atoms.", "A negative barrier's size isn't reliable, since the edges were corrected after the charge had settled, and the k-mesh misses the band's extremum. It means that there is little or no barrier, and that the other is about the gap."]}, "run_times": ["structure search with the learned potential PET-MAD and D3 (68 atoms): 206 s on 16 vCPUs (AMD EPYC).", "r²SCAN+rVV10 potentials and edges of a bulk crystal in our DFT code (14 atoms): 4 s on 16 vCPUs (AMD EPYC).", "HSE06 band edges of a bulk crystal in our DFT code (14 atoms): 8 s on 16 vCPUs (Intel Xeon).", "r²SCAN+rVV10 relaxation of a slab in our DFT code, 5 runs (12 to 68 atoms): 22 to 166 s each on 16 vCPUs (AMD EPYC, Intel Xeon).", "r²SCAN+rVV10 single point of a slab in our DFT code, 5 runs (12 to 68 atoms): 14 to 87 s each on 16 vCPUs (AMD EPYC)."]}